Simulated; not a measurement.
{"series": "Be in conducting carbides, between the sites", "what_changes": "the host", "about": "These values are gathered from the members' own records, and the series may have further members that aren't given here. A pair of members is compared in the methods that have both. The methods disagree on it if two put it in opposite orders, each by more than any stated margin, and it's otherwise too close to tell if one is within that margin. Signs are counted likewise. A percentage is null where the mean size is within the margin. Agreement between methods doesn't show that they're right.", "quantities": [{"quantity": "the solution energy from the guest's element, in eV", "methods_and_checks": [{"for": ["TiC", "Ti₂AlC", "Ti₃SiC₂", "V₂AlC", "ZrC", "NbC", "Mo₂C", "hexagonal MoC", "HfC", "TaC", "Ta₂AlC", "Ta₂C", "WC", "W₂C"], "about": "Calculated in the DFT code at 0 K, at r²SCAN's structures, which began from a learned potential's search. The other methods are single points. These solution energies haven't been checked against measurements."}, {"for": ["VC"], "about": "The other methods are single points. These solution energies haven't been checked against measurements."}], "members": [{"member": "TiC", "r²SCAN": 2.37, "PBEsol": 2.35, "RPBE": 2.26, "optB86b-vdW": 2.34}, {"member": "Ti₂AlC", "r²SCAN": 0.32, "PBEsol": 0.36, "RPBE": 0.38, "optB86b-vdW": 0.32}, {"member": "Ti₃SiC₂", "r²SCAN": 0.37, "PBEsol": 0.39, "RPBE": 0.4, "optB86b-vdW": 0.43}, {"member": "VC"}, {"member": "V₂AlC", "r²SCAN": 1.91, "PBEsol": 1.92, "RPBE": 1.83, "optB86b-vdW": 1.81}, {"member": "ZrC", "r²SCAN": 2.49, "PBEsol": 2.42, "RPBE": 2.42, "optB86b-vdW": 2.46}, {"member": "NbC", "note": "Its own record lists a doubt.", "r²SCAN": 2.87, "PBEsol": 2.81, "RPBE": 2.76, "optB86b-vdW": 2.79}, {"member": "Mo₂C", "r²SCAN": 1.7, "PBEsol": 1.72, "RPBE": 1.69, "optB86b-vdW": 1.65}, {"member": "hexagonal MoC", "r²SCAN": 0.4, "PBEsol": 0.4, "RPBE": 0.46, "optB86b-vdW": 0.42}, {"member": "HfC", "r²SCAN": 2.83, "PBEsol": 2.75, "RPBE": 2.73, "optB86b-vdW": 2.78}, {"member": "TaC", "r²SCAN": 3.64, "PBEsol": 3.49, "RPBE": 3.49, "optB86b-vdW": 3.48}, {"member": "Ta₂AlC", "r²SCAN": 0.86, "PBEsol": 0.85, "RPBE": 0.88, "optB86b-vdW": 0.83}, {"member": "Ta₂C", "r²SCAN": 1.93, "PBEsol": 1.62, "RPBE": 1.71, "optB86b-vdW": 1.7}, {"member": "WC", "r²SCAN": 0.67, "PBEsol": 0.73, "RPBE": 0.76, "optB86b-vdW": 0.76}, {"member": "W₂C", "r²SCAN": 1.68, "PBEsol": 1.66, "RPBE": 1.68, "optB86b-vdW": 1.59}]}, {"quantity": "the migration barrier as an interstitial, along the easiest direction, in eV", "methods_and_checks": [{"for": ["TiC", "Ti₂AlC", "Ti₃SiC₂", "V₂AlC", "ZrC", "NbC", "Mo₂C", "hexagonal MoC", "HfC", "TaC", "Ta₂AlC", "Ta₂C", "WC", "W₂C"], "about": "Calculated in the DFT code at 0 K, at r²SCAN's structures, which began from a learned potential's search. The other methods are single points. Interstitials' barriers in compounds haven't been checked against measurements."}, {"for": ["VC"], "about": "The other methods are single points. Interstitials' barriers in compounds haven't been checked against measurements."}], "members": [{"member": "TiC", "r²SCAN": 2.07, "PBEsol": 2.09, "RPBE": 1.94, "optB86b-vdW": 2.0}, {"member": "Ti₂AlC", "r²SCAN": 0.81, "PBEsol": 0.78, "RPBE": 0.74, "optB86b-vdW": 0.76}, {"member": "Ti₃SiC₂", "r²SCAN": 0.86, "PBEsol": 0.9, "RPBE": 0.83, "optB86b-vdW": 0.9}, {"member": "VC"}, {"member": "V₂AlC", "r²SCAN": 1.04, "PBEsol": 0.99, "RPBE": 0.93, "optB86b-vdW": 0.96}, {"member": "ZrC", "r²SCAN": 1.5, "PBEsol": 1.62, "RPBE": 1.46, "optB86b-vdW": 1.52}, {"member": "NbC", "note": "Its own record lists a doubt.", "r²SCAN": 2.12, "PBEsol": 2.26, "RPBE": 2.09, "optB86b-vdW": 2.14}, {"member": "Mo₂C", "r²SCAN": 2.03, "PBEsol": 2.03, "RPBE": 1.97, "optB86b-vdW": 1.96}, {"member": "hexagonal MoC", "r²SCAN": 4.66, "PBEsol": 4.35, "RPBE": 4.26, "optB86b-vdW": 4.39}, {"member": "HfC", "r²SCAN": 1.72, "PBEsol": 1.81, "RPBE": 1.64, "optB86b-vdW": 1.7}, {"member": "TaC", "r²SCAN": 2.22, "PBEsol": 2.36, "RPBE": 2.18, "optB86b-vdW": 2.24}, {"member": "Ta₂AlC", "r²SCAN": 1.15, "PBEsol": 1.11, "RPBE": 1.06, "optB86b-vdW": 1.08}, {"member": "Ta₂C", "r²SCAN": 3.3, "PBEsol": 3.33, "RPBE": 3.22, "optB86b-vdW": 3.2}, {"member": "WC", "r²SCAN": 5.53, "PBEsol": 5.14, "RPBE": 5.05, "optB86b-vdW": 5.15}, {"member": "W₂C", "r²SCAN": 2.11, "PBEsol": 2.13, "RPBE": 2.02, "optB86b-vdW": 2.03}]}]}